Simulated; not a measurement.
{"formula": "ScHf3Ir12", "space_group": "P4/mmm", "property": "orbital make-up of the electronic states", "method": {"name": "r²SCAN, with Löwdin's projections of the states", "program": "our DFT code", "known_error": "In our tests on 61 crystals, our DFT code and VASP agreed within 0.05 eV on a centre and 1 point on a share nine times in ten, but another choice of orbitals often changes a share by 10 to 60% of itself, and typically moves a centre by 0.1 eV, or by 0.3 for an early metal's d and 0.7 for a metal's p."}, "notes": ["Our DFT code projects the states on free atoms' orbitals, made orthogonal by Löwdin's method, and our own script averages over energy, so counts and shares are approximate.", "A shell's centre is the mean energy of the middle 80% of its filled states, over all its element's atoms, and its marks are the means around their 10% and 90% points. Its count includes its share of the bonds, so a formally empty shell has one too.", "Energies are from the Fermi level, and states are counted down to −12 eV, or −17 for Sc 3d and Hf 5d. A shell may have gaps between its marks, so its centre is a mean and needn't be a level. Weight in a distant band can pull a mark far out, and the centre too.", "Densities of states are of both spins, and are converged to about 5%, except beside narrow peaks and in dips. Those at the Fermi level are averaged over about 0.1 eV, so beside a steep edge they take in its tail.", "The rest of the states lies in shells that aren't named, such as most elements' outer s, or in no orbital, as between the atoms. Most metals' empty p shells aren't projected on, so their neighbours' counts and shares take in part of that weight.", "The d shell of Sc is wide enough to take in part of the neighbours' states, so its weight in the filled states and at the Fermi level can be too high.", "These states are calculated without spin–orbit coupling, which would split Hf 5d and Ir 5d."], "values": {"filled_shells": {"Sc 3d": {"electrons_per_atom": 2.0, "centre_eV": -2.63, "lower_mark_eV": -5.5, "upper_mark_eV": -0.3}, "Hf 5d": {"electrons_per_atom": 3.1, "centre_eV": -3.33, "lower_mark_eV": -6.0, "upper_mark_eV": -0.6}, "Ir 5d": {"electrons_per_atom": 7.9, "centre_eV": -3.01, "lower_mark_eV": -5.5, "upper_mark_eV": -0.8}}, "states_at_the_fermi_level_per_eV_per_atom": 0.84, "mean_states_per_eV_per_atom_in_ranges_from_the_fermi_level": {"−1.5 to 0 eV": 1.13, "−0.3 to 0 eV": 1.04, "0 to 0.3 eV": 0.63, "0 to 1.5 eV": 0.45}, "shares_at_the_fermi_level_percent": {"Ir 5d": 71, "Hf 5d": 9, "Sc 3d": 4, "the rest": 16}, "states_at_the_fermi_level_per_eV_per_atom_of_its_element": {"Sc 3d": 0.55, "Hf 5d": 0.41, "Ir 5d": 0.8}}, "structure": {"cell": {"a": 3.938, "c": 15.735}, "sites": [["Sc", "1a", 0, 0, 0], ["Hf", "1b", 0, 0, 0.5], ["Hf", "2g", 0, 0, 0.2491], ["Ir", "1c", 0.5, 0.5, 0], ["Ir", "1d", 0.5, 0.5, 0.5], ["Ir", "2h", 0.5, 0.5, 0.2495], ["Ir", "4i", 0, 0.5, 0.1246], ["Ir", "4i", 0, 0.5, 0.3747]], "relaxed_in": "r²SCAN", "starting_structure": "a guess, made by putting other elements into another crystal's structure, and relaxing or resizing it with learned potentials"}, "ground_state": {"method": "r²SCAN", "program": "our DFT code", "energy_above_hull_meV_per_atom": 6, "magnetic_order": "none"}, "notes_on_the_results": {"notes": ["Within 1.5 eV of the Fermi level the density of states, per eV and atom and averaged over about 0.1 eV, is highest (1.54) at −1.00 eV. Within 1.5 eV of the Fermi level it is lowest (0.33) at +0.70 eV."]}, "run_times": {"this_property": ["Our DFT code, r²SCAN single point with density of states (16 atoms, 243 k-points, 1,445-point k-mesh for the density of states): 32 s on 16 vCPUs (AMD EPYC)."]}}